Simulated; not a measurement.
{"material": "P4₁32 Ta₃Al₂C(100) on Pbca HfO₂(010)", "family": "metals on semiconductors and insulators", "design": {"substrate": "HfO2 Pbca", "film": "Ta3Al2C", "fit": 1}, "method": "One abrupt interface between two stoichiometric slabs in vacuum, at 0 K, with the film strained to the substrate. Indices are on the axes of each space group's standard setting. Each crystal was relaxed beforehand in r²SCAN+rVV10 in VASP. The learned potential PET-MAD ranked its faces and endings, and with D3 chose the arrangement, and but for magnetic metals and some other magnets set the film's thinning and inner displacements and each slab's far face, which DFT holds as they are. r²SCAN+rVV10 in our DFT code (PAW, 480 eV, dipole correction) relaxed up to 6 Å on each side of the interface, and the same atoms of each slab alone, for up to three pairs of endings. The values are those of the pair with the highest work of separation less the cost of its two cuts, which is the potential's less what the bare slabs gain in DFT. Band edges are those of the unstrained bulk crystals in HSE06, plus any spin–orbit shift from r²SCAN in VASP, lined up by the atoms' potentials in each slab's middle, and followed to the interface along any field there.", "check_against_measurements": {"summary": "The barriers were compared with published measurements on 249 pairs, whatever face was measured and with a pair's two barriers related by its measured gap, and were 0.45 eV off for electrons and 0.53 for holes (root mean square), with the largest misses on wide gaps. Their differences between two substrates under one metal beat predicting none, though for electrons only narrowly without the gaps of over 5 eV, but those between two metals on one substrate didn't: they were 0.44 eV off against 0.38, though 70% of those measured at 0.2 eV or more had the right sign. The works were compared with those of 62 pairs, mostly from liquid drops on ceramics or glass and then raised by 28% (the median by which the solid metals' calculated surface energies exceed their liquids' measured surface tensions), and were 0.76 J/m² too high on average, most of all on nitrides, SiC and diamond, and their differences were worse than predicting none (1.04 against 0.54 J/m²). The dipole is unchecked. Where two metals' barriers were calculated to differ by 0.65 eV or more, the measured difference was typically a third of that, so a ranking of metals is the calculation's, and may not hold in real contacts. The 25 electron barriers that were calculated at 0.6 eV or less, with 1.5 eV or more for holes, were 0.5 eV too low on average. About a fifth of the library was added after this comparison: most of its magnets, ordered alloys and semimetals, every crystal of over 24 atoms, and those with Pr, Nd or a noble gas. Eleven electron barriers with those metals, seven of them Cr's, were then 0.77 eV off, or 0.43 without Cr on BN, which was 2.2 eV too low. Three more were stopped unfinished.", "properties": {"electron barrier": {"bar": "missed, with an error in a change of substrate of 0.63 eV, against a bar of 0.40 and 1.31 for predicting no change", "least_change_taken_as_resolved": "0.65 eV"}, "hole barrier": {"bar": "missed, with an error in a change of substrate of 0.80 eV, against a bar of 0.40 and 1.71 for predicting no change", "least_change_taken_as_resolved": "0.8 eV"}}, "failed": {"a barrier's change between two metals on one substrate": "an error of 0.44 eV, against a bar of 0.40 and 0.38 for predicting no change", "work of separation": "an error in a change of 1.04 J/m², against a bar of 0.45 and 0.54 for predicting no change"}}, "known_limit": "Against measurements of liquid metals on crystals with a gap, this method's works of separation did worse than predicting no change. They are those of ideal, clean faces, and can be many times the measured ones, above all on diamond, SiC and nitrides.", "warnings": ["Nothing tests how far the two crystals would react in time, or whether this interface could be grown. Other faces, endings or oxygen contents can give very different values."], "substrate": {"formula": "HfO2", "space_group": "Pbca", "lattice_lengths_A": [5.037, 9.968, 5.214], "face": "(010)", "cells_in_the_ending": 1, "outer_planes_before_relaxing": "O₂, Hf₂ at 0.9 Å, O₂ at 1.8 Å, O₂ at 2.3 Å", "on_the_relaxed_bare_face": "each element's outermost atom lies at a depth of 0.0 Å for O and 1.0 Å for Hf", "hse06_gap_eV": 6.01, "r2scan_rvv10_gap_without_spin_orbit_coupling_eV": 4.88, "spin_orbit_coupling_included": true, "bare_ionisation_energy_eV": 8.65, "bare_electron_affinity_eV": 2.64}, "film": {"formula": "Ta3Al2C", "space_group": "P4_132", "lattice_lengths_A": [7.043, 7.043, 7.043], "face": "(100)", "cells_in_the_ending": 1, "outer_planes_before_relaxing": "TaAl, TaC at 0.6 Å, TaAl at 1.0 Å, TaAl at 1.8 Å", "on_the_relaxed_bare_face": "each element's outermost atom lies at a depth of 0.0 Å for Ta, 0.0 Å for Al and 0.5 Å for C", "note": "The lattice lengths are the unstrained crystal's, and the bare levels the strained film's.", "bare_work_function_eV": 4.13}, "fit": "1 cell of Ta₃Al₂C(100) on 2 of HfO₂(010), with [010] along [10-1], in 52.5 Å² and 138 atoms; the film is strained by +4.7% and +1.1% in the plane and −1.9% along its normal", "values": {"electron_barrier_eV": 1.37, "hole_barrier_eV": 4.64, "work_of_separation_J_per_m2": 2.58, "shortest_distance_across_A": 1.84, "interface_dipole_eV": 0.12}, "standard_errors": {}, "definitions": {"electron_barrier_eV": "The substrate's conduction edge less the Fermi level.", "hole_barrier_eV": "The Fermi level less the substrate's valence edge.", "work_of_separation_J_per_m2": "The energy to part the interface into two relaxed slabs, with the film still strained.", "shortest_distance_across_A": "The shortest distance between an atom of the substrate and one of the film.", "interface_dipole_eV": "How far joining raises the film's levels against the substrate's, from where a common vacuum level puts them."}, "search": ["the learned potential PET-MAD, with D3's dispersion, relaxed 48 placings of 3 pairs of endings, and has a work of separation of 2.81 J/m² for this one", "HfO₂ ends, before relaxing and in one cell of its face, in O₂, Hf₂ at 0.9 Å, O₂ at 1.8 Å, O₂ at 2.3 Å", "Ta₃Al₂C ends, before relaxing and in one cell of its face, in TaAl, TaC at 0.6 Å, TaAl at 1.0 Å, TaAl at 1.8 Å", "Ta₃Al₂C is chiral, and the search may have laid it in either hand"], "other_endings": ["in the same DFT with Ta₃Al₂C ending in TaC, TaAl at 0.5 Å, TaAl at 1.3 Å, TaC at 1.8 Å, which ranks 0.09 J/m² behind: electron barrier 1.45 eV, hole barrier 4.56 eV, dipole −0.01 eV and work of separation 2.46 J/m², with a bare work function of 4.09 eV for Ta₃Al₂C and Al–O nearest across (its joined cell's furthest atom, of O, moved 0.53 Å)", "in the same DFT with Ta₃Al₂C ending in TaAl, TaAl at 0.9 Å, TaC at 1.4 Å, TaAl at 1.8 Å, which ranks 0.30 J/m² behind: electron barrier 1.46 eV, hole barrier 4.55 eV, dipole +0.22 eV and work of separation 2.25 J/m², with a bare work function of 4.31 eV for Ta₃Al₂C and Al–O nearest across (its joined cell's furthest atom, of O, moved 0.57 Å)"], "bonding": "shortest distance across 1.84 Å (Al–O, the film's atom first); contacts within 1.17 times their covalent radii and 0.7 Å of both atoms' shortest: Al–O 1.9 per nm² at 1.84 Å, Ta–O 9.5 per nm² at 2.05–2.36 Å, C–Hf 1.9 per nm² at 2.30 Å, Ta–Hf 1.9 per nm² at 2.90 Å, Al–Hf 1.9 per nm² at 3.15 Å", "structure": {"cell_A": [[5.037, 5.214, 0.0], [-5.037, 5.214, 0.0], [0.0, 0.0, 44.8]], "symbols": "O O Hf Hf O O O O Hf Hf O O O O Hf Hf O O O O Hf Hf O O O O Hf Hf O O O O Hf Hf O O O O Hf Hf O O O O Hf Hf O O O O Hf Hf O O O O Hf Hf O O O O Hf Hf O O O O Hf Hf O O O O Hf Hf O O O O Hf Hf O O O O Hf Hf O O O O Hf Hf O O Ta Al Ta C Al Ta Ta Al Ta C Al Ta Ta Al Ta C Al Ta Ta Al Ta C Al Ta Ta Al Ta C Al Ta Ta Al Ta C Al Ta Ta Al Ta C Al Ta", "substrate_atoms": 96, "positions_from_the_learned_potential_A": [[-0.46, 9.62, 6.64], [2.06, 3.42, 6.64], [-1.35, 8.16, 7.65], [1.17, 4.88, 7.65], [-2.55, 6.41, 8.45], [-0.03, 1.41, 8.45], [2.56, 3.92, 9.07], [0.04, 9.11, 9.07], [1.27, 2.38, 9.9], [-1.25, 5.45, 9.9], [0.63, 0.66, 10.84], [-1.88, 7.16, 10.85], [3.17, 4.57, 11.66], [0.65, 3.25, 11.66], [-1.23, 8.0, 12.6], [1.29, 5.03, 12.6], [-0.01, 6.46, 13.51], [-2.53, 6.58, 13.51], [0.01, 3.97, 13.98], [2.53, 3.85, 13.98], [1.23, 2.42, 14.9], [-1.29, 5.4, 14.9], [-3.18, 5.86, 15.83], [-0.66, 7.18, 15.83], [4.37, 4.57, 16.65], [1.86, 3.25, 16.65], [-1.29, 8.0, 17.58], [1.23, 5.03, 17.58], [-2.51, 6.46, 18.5], [0.01, 1.36, 18.5], [2.51, 3.97, 18.97], [-0.01, 9.06, 18.97], [1.29, 2.42, 19.88], [-1.23, 5.4, 19.88], [0.63, 0.67, 20.88], [-1.91, 7.14, 20.89], [3.15, 4.54, 21.66], [0.63, 3.27, 21.66], [-1.25, 7.99, 22.59], [1.27, 5.0, 22.58], [0.02, 6.47, 23.53], [-2.49, 6.57, 23.62], [-0.02, 3.98, 24.06], [2.52, 3.85, 24.04], [1.16, 2.43, 25.03], [-1.38, 5.38, 25.02], [-3.19, 5.91, 25.92], [-0.32, 7.06, 25.93], [-0.46, 4.41, 6.64], [-2.98, 3.42, 6.64], [-1.35, 2.94, 7.65], [-3.86, 4.88, 7.65], [2.49, 6.41, 8.45], [-0.03, 6.62, 8.45], [-2.48, 3.92, 9.07], [0.04, 3.9, 9.07], [1.27, 7.59, 9.9], [3.79, 5.45, 9.9], [0.63, 5.87, 10.84], [3.15, 7.16, 10.85], [-1.86, 4.57, 11.66], [0.65, 8.46, 11.66], [-1.23, 2.79, 12.6], [-3.75, 5.03, 12.6], [-0.01, 1.24, 13.51], [2.51, 6.58, 13.51], [0.01, 9.19, 13.98], [-2.51, 3.85, 13.98], [1.23, 7.64, 14.9], [3.75, 5.4, 14.9], [1.86, 5.86, 15.83], [-0.66, 1.96, 15.83], [-0.66, 4.57, 16.65], [1.86, 8.47, 16.65], [-1.29, 2.79, 17.58], [-3.81, 5.03, 17.58], [2.53, 6.46, 18.5], [0.01, 6.58, 18.5], [-2.53, 3.97, 18.97], [-0.01, 3.85, 18.97], [1.29, 7.64, 19.88], [3.81, 5.4, 19.88], [0.63, 5.88, 20.87], [-1.86, 1.96, 20.85], [-1.87, 4.57, 21.67], [0.66, 8.48, 21.66], [-1.21, 2.81, 22.55], [-3.71, 5.06, 22.55], [0.06, 1.32, 23.53], [2.56, 6.54, 23.44], [0.04, 9.18, 23.96], [-2.49, 3.84, 24.03], [1.29, 7.6, 24.73], [3.82, 5.4, 24.75], [2.19, 6.08, 25.89], [-0.53, 1.73, 26.05], [0.59, 6.97, 38.16], [-0.14, 4.1, 38.11], [-1.41, 1.53, 37.53], [-1.3, 7.43, 37.71], [-2.81, 4.05, 37.53], [1.72, 2.02, 37.17], [-0.56, 9.19, 36.63], [1.73, 4.92, 36.47], [-0.91, 6.16, 35.95], [-0.02, 0.94, 36.15], [1.69, 7.47, 35.67], [-0.47, 3.13, 35.47], [-3.51, 5.31, 34.93], [2.41, 3.05, 34.7], [3.67, 5.73, 34.34], [-1.4, 4.81, 34.32], [-0.12, 8.25, 33.96], [0.74, 5.26, 33.73], [-2.23, 3.14, 33.16], [0.59, 2.25, 32.96], [-1.8, 6.18, 32.6], [2.39, 6.18, 32.6], [-4.44, 4.9, 32.24], [2.79, 4.01, 32.06], [0.74, 7.11, 31.45], [-0.14, 4.1, 31.26], [-1.36, 1.43, 30.86], [-1.39, 7.55, 30.91], [-2.63, 4.13, 30.48], [1.52, 1.81, 30.29], [-0.51, 9.24, 29.75], [1.68, 4.99, 29.63], [-0.96, 6.17, 29.26], [0.03, 0.97, 29.01], [1.67, 7.54, 28.76], [-0.54, 3.18, 28.58], [-3.28, 5.13, 27.82], [2.24, 3.2, 27.92], [3.57, 5.76, 27.63], [-1.24, 4.87, 27.36], [-0.32, 8.46, 27.13], [0.74, 5.37, 27.15]], "relaxed_positions_A": [[-0.46, 9.62, 6.64], [2.06, 3.42, 6.64], [-1.35, 8.16, 7.65], [1.17, 4.88, 7.65], [-2.55, 6.41, 8.45], [-0.03, 1.41, 8.45], [2.56, 3.92, 9.07], [0.04, 9.11, 9.07], [1.27, 2.38, 9.9], [-1.25, 5.45, 9.9], [0.63, 0.66, 10.84], [-1.88, 7.16, 10.85], [3.17, 4.57, 11.66], [0.65, 3.25, 11.66], [-1.23, 8.0, 12.6], [1.29, 5.03, 12.6], [-0.01, 6.46, 13.51], [-2.53, 6.58, 13.51], [0.01, 3.97, 13.98], [2.53, 3.85, 13.98], [1.23, 2.42, 14.9], [-1.29, 5.4, 14.9], [-3.18, 5.86, 15.83], [-0.66, 7.18, 15.83], [4.37, 4.57, 16.65], [1.86, 3.25, 16.65], [-1.29, 8.0, 17.58], [1.23, 5.03, 17.58], [-2.51, 6.46, 18.5], [0.01, 1.36, 18.5], [2.51, 3.97, 18.97], [-0.01, 9.06, 18.97], [1.29, 2.42, 19.88], [-1.23, 5.4, 19.88], [0.66, 0.65, 20.83], [-1.87, 7.16, 20.84], [3.17, 4.55, 21.63], [0.65, 3.26, 21.62], [-1.25, 7.98, 22.6], [1.26, 5.0, 22.58], [0.03, 6.48, 23.48], [-2.5, 6.58, 23.57], [-0.04, 3.97, 23.98], [2.51, 3.86, 24.0], [1.13, 2.45, 25.01], [-1.41, 5.35, 25.08], [-3.25, 5.92, 25.85], [-0.37, 7.07, 25.88], [-0.46, 4.41, 6.64], [-2.98, 3.42, 6.64], [-1.35, 2.94, 7.65], [-3.86, 4.88, 7.65], [2.49, 6.41, 8.45], [-0.03, 6.62, 8.45], [-2.48, 3.92, 9.07], [0.04, 3.9, 9.07], [1.27, 7.59, 9.9], [3.79, 5.45, 9.9], [0.63, 5.87, 10.84], [3.15, 7.16, 10.85], [-1.86, 4.57, 11.66], [0.65, 8.46, 11.66], [-1.23, 2.79, 12.6], [-3.75, 5.03, 12.6], [-0.01, 1.24, 13.51], [2.51, 6.58, 13.51], [0.01, 9.19, 13.98], [-2.51, 3.85, 13.98], [1.23, 7.64, 14.9], [3.75, 5.4, 14.9], [1.86, 5.86, 15.83], [-0.66, 1.96, 15.83], [-0.66, 4.57, 16.65], [1.86, 8.47, 16.65], [-1.29, 2.79, 17.58], [-3.81, 5.03, 17.58], [2.53, 6.46, 18.5], [0.01, 6.58, 18.5], [-2.53, 3.97, 18.97], [-0.01, 3.85, 18.97], [1.29, 7.64, 19.88], [3.81, 5.4, 19.88], [0.66, 5.86, 20.82], [-1.83, 1.97, 20.79], [-1.85, 4.58, 21.64], [0.69, 8.48, 21.64], [-1.21, 2.81, 22.55], [-3.7, 5.07, 22.57], [0.04, 1.31, 23.47], [2.56, 6.54, 23.4], [0.04, 9.18, 23.93], [-2.5, 3.83, 23.99], [1.28, 7.58, 24.72], [3.83, 5.4, 24.73], [2.17, 6.07, 25.84], [-0.58, 1.79, 25.98], [0.56, 6.99, 38.14], [-0.17, 4.12, 38.09], [-1.45, 1.55, 37.51], [-1.34, 7.45, 37.69], [-2.84, 4.07, 37.5], [1.69, 2.05, 37.15], [-0.6, 9.21, 36.61], [1.7, 4.94, 36.45], [-0.95, 6.18, 35.93], [-0.05, 0.97, 36.13], [1.66, 7.49, 35.65], [-0.5, 3.15, 35.45], [-3.54, 5.33, 34.91], [2.38, 3.07, 34.68], [3.64, 5.75, 34.32], [-1.43, 4.83, 34.3], [-0.15, 8.27, 33.94], [0.7, 5.28, 33.71], [-2.26, 3.17, 33.14], [0.56, 2.28, 32.94], [-1.84, 6.2, 32.58], [2.36, 6.2, 32.58], [-4.47, 4.92, 32.22], [2.76, 4.03, 32.05], [0.68, 7.12, 31.42], [-0.2, 4.13, 31.23], [-1.41, 1.43, 30.82], [-1.45, 7.58, 30.86], [-2.68, 4.16, 30.47], [1.48, 1.81, 30.24], [-0.53, 9.27, 29.71], [1.62, 5.0, 29.61], [-1.0, 6.19, 29.22], [-0.02, 1.0, 28.97], [1.63, 7.57, 28.75], [-0.61, 3.21, 28.55], [-3.31, 5.14, 27.8], [2.21, 3.18, 27.88], [3.51, 5.75, 27.59], [-1.27, 4.9, 27.34], [-0.33, 8.45, 27.1], [0.71, 5.38, 27.11]], "largest_force_eV_per_A": 0.052}, "run_times": ["structure search with the learned potential PET-MAD and D3 (138 atoms): 457 s on 16 vCPUs (AMD EPYC).", "r²SCAN+rVV10 potentials and edges of a bulk crystal in our DFT code (24 atoms): 12 s on 16 vCPUs (Intel Xeon).", "HSE06 band edges of a bulk crystal in our DFT code (24 atoms): 25 s on 60 vCPUs (AMD EPYC).", "r²SCAN+rVV10 relaxation of a slab in our DFT code, 7 runs (42 to 138 atoms): 41 to 1,183 s each on 16 vCPUs (AMD EPYC, Intel Xeon).", "r²SCAN+rVV10 single point of a slab in our DFT code, 3 runs (138 atoms): 266 to 331 s each on 60 vCPUs (AMD EPYC, Intel Xeon).", "r²SCAN+rVV10 single point of a slab in our DFT code, 4 runs (42 to 96 atoms): 31 to 347 s each on 16 vCPUs (AMD EPYC, Intel Xeon)."]}